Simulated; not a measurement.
{"series": "Ordered monolayers: R = dodecyl; bare Re(0001); 3.81 molecules per nm²", "what_changes": "the head", "about": "These values are gathered from the members' own records, and the series may have further members that aren't given here. A pair of members is compared in the methods that have both. The methods disagree on it if two put it in opposite orders, each by more than any stated margin, and it's otherwise too close to tell if one is within that margin. Signs are counted likewise. A percentage is null where the mean size is within the margin. Agreement between methods doesn't show that they're right.", "quantities": [{"quantity": "the energy of the equation, per molecule, in eV", "methods_and_checks": ["Plane-wave PAW DFT in VASP 6.6.1, at 0 K with no vibrations. rev-vdW-DF2 relaxed the structures, and r²SCAN+rVV10, optB88-vdW and BEEF-vdW are single points on those. These calculations missed our marks against measured monolayers, as their changes of work function are off by 69 to 87%, mostly too negative, and their energies are unchecked. A second, harder search of 55 random layers found a packing over 0.1 eV lower for 3 of them, by up to 0.3 eV (16%). It moved their changes of work function, which depend strongly on the packing, by about 0.14 eV (12%) on average, and by up to 1.6 eV."], "members": [{"member": "R–COOH → RCOO* + ½ H₂", "rev-vdW-DF2": -2.38, "r²SCAN+rVV10": -2.54, "optB88-vdW": -2.85, "BEEF-vdW": -1.86}, {"member": "R–NH₂ → RNH₂*", "rev-vdW-DF2": -2.04, "r²SCAN+rVV10": -2.16, "optB88-vdW": -2.4, "BEEF-vdW": -1.39}, {"member": "R–PO(OH)₂ → RPO₃H* + ½ H₂", "rev-vdW-DF2": -3.17, "r²SCAN+rVV10": -3.42, "optB88-vdW": -3.62, "BEEF-vdW": -2.43}, {"member": "R–SH → RS* + ½ H₂", "rev-vdW-DF2": -3.1, "r²SCAN+rVV10": -3.3, "optB88-vdW": -3.38, "BEEF-vdW": -2.48}], "agreement": {"margin": 0.1, "all methods": {"on_each_member's_sign": {"agree": 4, "disagree": 0}, "on_each_pair's_order": {"agree": 5, "disagree": 0, "too_close_to_tell": 1}}, "r²SCAN+rVV10 against rev-vdW-DF2": {"on_each_member's_sign": {"agree": 4, "disagree": 0}, "on_each_pair's_order": {"agree": 5, "disagree": 0, "too_close_to_tell": 1}, "mean_difference": -0.182, "mean_absolute_difference_as_percent_of_the_mean_size": 6.8, "mean_absolute_difference_in_changes_between_members_as_percent_of_their_mean_size": 10.5}, "optB88-vdW against rev-vdW-DF2": {"on_each_member's_sign": {"agree": 4, "disagree": 0}, "on_each_pair's_order": {"agree": 5, "disagree": 0, "too_close_to_tell": 1}, "mean_difference": -0.39, "mean_absolute_difference_as_percent_of_the_mean_size": 14.6, "mean_absolute_difference_in_changes_between_members_as_percent_of_their_mean_size": 16.1}, "BEEF-vdW against rev-vdW-DF2": {"on_each_member's_sign": {"agree": 4, "disagree": 0}, "on_each_pair's_order": {"agree": 5, "disagree": 0, "too_close_to_tell": 1}, "mean_difference": 0.632, "mean_absolute_difference_as_percent_of_the_mean_size": 23.7, "mean_absolute_difference_in_changes_between_members_as_percent_of_their_mean_size": 16.8}}}, {"quantity": "the change of work function, in eV", "methods_and_checks": ["Plane-wave PAW DFT in VASP 6.6.1, at 0 K with no vibrations. rev-vdW-DF2 relaxed the structures, and r²SCAN+rVV10, optB88-vdW and BEEF-vdW are single points on those. These calculations missed our marks against measured monolayers, as their changes of work function are off by 69 to 87%, mostly too negative, and their energies are unchecked. A second, harder search of 55 random layers found a packing over 0.1 eV lower for 3 of them, by up to 0.3 eV (16%). It moved their changes of work function, which depend strongly on the packing, by about 0.14 eV (12%) on average, and by up to 1.6 eV."], "members": [{"member": "R–COOH → RCOO* + ½ H₂", "rev-vdW-DF2": -1.66, "r²SCAN+rVV10": -1.76, "optB88-vdW": -1.6, "BEEF-vdW": -1.54}, {"member": "R–NH₂ → RNH₂*", "rev-vdW-DF2": -2.7, "r²SCAN+rVV10": -2.8, "optB88-vdW": -2.68, "BEEF-vdW": -2.66}, {"member": "R–PO(OH)₂ → RPO₃H* + ½ H₂", "rev-vdW-DF2": -2.4, "r²SCAN+rVV10": -2.43, "optB88-vdW": -2.34, "BEEF-vdW": -2.24}, {"member": "R–SH → RS* + ½ H₂", "rev-vdW-DF2": -1.74, "r²SCAN+rVV10": -1.8, "optB88-vdW": -1.67, "BEEF-vdW": -1.6}], "agreement": {"margin": 0.3, "all methods": {"on_each_member's_sign": {"agree": 4, "disagree": 0}, "on_each_pair's_order": {"agree": 4, "disagree": 0, "too_close_to_tell": 2}}, "r²SCAN+rVV10 against rev-vdW-DF2": {"on_each_member's_sign": {"agree": 4, "disagree": 0}, "on_each_pair's_order": {"agree": 4, "disagree": 0, "too_close_to_tell": 2}, "mean_difference": -0.0725, "mean_absolute_difference_as_percent_of_the_mean_size": 3.4, "mean_absolute_difference_in_changes_between_members_as_percent_of_their_mean_size": 6.6}, "optB88-vdW against rev-vdW-DF2": {"on_each_member's_sign": {"agree": 4, "disagree": 0}, "on_each_pair's_order": {"agree": 4, "disagree": 0, "too_close_to_tell": 2}, "mean_difference": 0.0525, "mean_absolute_difference_as_percent_of_the_mean_size": 2.5, "mean_absolute_difference_in_changes_between_members_as_percent_of_their_mean_size": 4.0}, "BEEF-vdW against rev-vdW-DF2": {"on_each_member's_sign": {"agree": 4, "disagree": 0}, "on_each_pair's_order": {"agree": 4, "disagree": 0, "too_close_to_tell": 2}, "mean_difference": 0.115, "mean_absolute_difference_as_percent_of_the_mean_size": 5.4, "mean_absolute_difference_in_changes_between_members_as_percent_of_their_mean_size": 10.1}}}]}